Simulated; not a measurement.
{"property": "how strain changes a point defect's energies", "host": "zircon-type ZrSiO4", "formula": "ZrSiO4", "defect": "La on a site of Zr paired with P on a site of Si", "symbol": "La_Zr–P_Si", "method": "Plane-wave PAW DFT, in a supercell of 180 sites with one k-point away from Γ, Gaussian smearing of 0.01 eV and no symmetry, at 0 K and without vibrations, dispersion or spin–orbit coupling. Each charge starts from its own lowest site, structure and spin, which a search of many sites, rebonded shapes and random moves had found in r²SCAN and HSE06, without strain and with an older build. HSE06 relaxed the atoms to 0.005 eV/Å without strain, and to 0.01 at each strain of the series. DD-r²SCAN, r²SCAN and HSEsol each moved the atoms again, without strain. Each method has its own lattice and elastic constants, and its cutoff's middle is 510 eV in HSE06, 570 eV in DD-r²SCAN, 570 eV in r²SCAN and 570 eV in HSEsol. DD-r²SCAN is a dielectric-dependent global hybrid on r²SCAN, whose 25.7% of exact exchange is the inverse of r²SCAN's optical permittivity. Each relaxed cell was searched for lower electronic states, with an open shell's net spin held. A strained one starts from the unstrained structure and magnetic order, so another form may come lower under strain. Dipoles come from the stress less the perfect supercell's, averaged over the defect's own symmetry. Charged formation energies have Kumagai and Oba's correction, with r²SCAN's static permittivity and its slope in the strain. Their dipoles take the band edge's own slope, in place of the program's estimated offset.", "known_error": "Against measurements, and as a share of their mean size, HSE06 missed the volumes of 12 dopants in Si, Ge, GaAs and diamond by 20% on average, the pressure shifts of 16 levels in Si, Ge, GaAs and InP by 19%, and the traceless dipoles of 6 defects in Si and diamond by 26%, with every clear sign right. Most of those levels' shifts are largely the band's own. No other host was checked, and so no oxide or nitride.", "definitions": "Strain and stress are positive in tension. The conventional cell's a lies along x and its b in the plane of x and y, and tensors are listed as xx, yy, zz, yz, xz and xy. The elastic dipole is minus the formation energy's slope in the strain, with the atoms' chemical potentials fixed. The relaxation volume is that energy's slope in the pressure, where 1 Å³ is 6.24 meV/GPa. It's the crystal's change of volume at a fixed number of sites. An atom's listed neighbours are only its nearest, and may leave out bonds that are over about a tenth longer. A charged defect's values depend on where its electrons go, and have the Fermi level tied to the valence band's top unless they name the conduction band. Where a strain splits either edge, dipoles and slopes take its mean, while the series takes the highest valence state and the lowest conduction one. Under biaxial strain the crystal is a film on the named plane with a free face, and under uniaxial stress a bar along the named direction with free sides, both by linear elasticity. Slopes are for the printed orientation under each equivalent plane or direction. The series takes at each sign the one that lowers the energy most, as if the defect could turn. Each charge is oriented and turned by itself, so the difference of two charges' printed slopes needn't be a level's. The values hold only for the printed form and its copies under the host's symmetry. Any form on an unlike site or along an unlike bond wasn't strained, though it can lie close in energy and have slopes of the other sign.", "notes": ["All the methods share a supercell and k-point that needn't have the host's symmetry. Where an unpaired electron has nearly equal orbitals to choose from, that can pick one or turn the dipole.", "r²SCAN has no value for the charge +1, since an atom moved 0.45 Å from HSE06's structure."], "host_crystal": {"space_group": "I4_1/amd", "a_b_c_Å": {"HSE06": [6.616, 6.616, 5.966], "DD-r²SCAN": [6.585, 6.585, 5.952], "r²SCAN": [6.623, 6.623, 5.988], "HSEsol": [6.574, 6.574, 5.936]}, "volume_per_atom_Å3": {"HSE06": 10.88, "DD-r²SCAN": 10.75, "r²SCAN": 10.94, "HSEsol": 10.69}, "bulk_modulus_GPa": {"HSE06": 223, "DD-r²SCAN": 238, "r²SCAN": 223, "HSEsol": 236}, "elastic_constants_in_HSE06_GPa": {"C11": 415, "C12": 65, "C13": 156, "C33": 491, "C44": 111, "C66": 50}, "band_gap_eV": {"HSE06": 6.49, "DD-r²SCAN": 7.79, "r²SCAN": 5.24, "HSEsol": 6.54}, "gap_under_pressure_meV_per_GPa": {"HSE06": 27.5, "DD-r²SCAN": 26.8, "r²SCAN": 27.6, "HSEsol": 25.3}, "dipole_to_add_per_unit_charge_for_the_conduction_band_in_HSE06_eV": [6.3, 6.3, 5.6, 0.0, 0.0, 0.0]}, "states": [{"charge": 1, "net_spin_μB": 1, "structure_in_HSE06": {"point_group_within_0.04_Å": "1", "in_words": "One P has 4 O at 1.52 to 1.54 Å, and lies on a site of Si, which in the perfect crystal has 4 neighbours at a mean 1.62 Å. One La has 8 O at 2.31 to 2.49 Å, 1 Si at 3.06 Å and 1 P at 3.08 Å, and lies on a site of Zr, which in the perfect crystal has 8 neighbours at a mean 2.20 Å. The host's other largest moves are O by 0.54 Å and O by 0.38 Å. The largest moments, in μB, are 0.51 on O and 0.32 on O.", "nearest_atoms_Å": ["La 0.00 -0.02 -1.54", "P 0.00 0.02 1.54", "O 1.22 0.00 0.63", "O -1.22 -0.01 0.63", "O 0.00 1.21 2.51", "O 0.01 -1.15 2.54", "O 2.28 0.01 -1.88", "O -2.29 0.03 -1.88", "O 0.01 2.27 -1.15", "O 0.03 -2.44 -1.21", "O 0.00 -1.25 -3.64", "O 0.01 1.31 -3.60", "Si 0.00 0.06 -4.60", "O -0.24 -4.82 -0.76", "O -1.17 -6.54 0.38"]}, "Bader_charges_and_volumes_in_HSE06": "P +3.90 e and 2.6 Å³; La +2.28 e and 15.9 Å³; the perfect host's O -1.53 e and 13.3 Å³; the perfect host's Si +3.30 e and 2.8 Å³; the perfect host's Zr +2.81 e and 9.5 Å³", "elastic_dipole_eV": {"HSE06": [24.7, 21.5, 23.9, 0.5, 0.2, -1.1], "DD-r²SCAN": [25.4, 23.5, 25.1, 0.3, 0.1, -1.0], "HSEsol": [24.7, 21.5, 23.8, 0.7, 0.1, -1.1]}, "relaxation_volume_Å3": {"HSE06": 16.7, "DD-r²SCAN": 16.5, "HSEsol": 15.8}, "relaxation_volume_with_the_Fermi_level_at_the_conduction_band_Å3": {"HSE06": 21.1, "DD-r²SCAN": 20.8, "HSEsol": 19.8}, "slopes_of_the_formation_energy": {"meV_per_%_of_biaxial_strain": {"(0 0 1)": {"HSE06": -311, "DD-r²SCAN": -331, "HSEsol": -312}}, "meV_per_%_of_strain_under_uniaxial_stress": {"[1 0 0]": {"HSE06": -165, "DD-r²SCAN": -168, "HSEsol": -165}, "[0 1 0]": {"HSE06": -132, "DD-r²SCAN": -148, "HSEsol": -130}}}}, {"charge": 0, "net_spin_μB": 0, "structure_in_HSE06": {"point_group_within_0.1_Å": "mm2", "in_words": "One P has 4 O at 1.52 to 1.54 Å, and lies on a site of Si, which in the perfect crystal has 4 neighbours at a mean 1.62 Å. One La has 8 O at 2.32 to 2.50 Å, 1 Si at 3.04 Å and 1 P at 3.08 Å, and lies on a site of Zr, which in the perfect crystal has 8 neighbours at a mean 2.20 Å.", "nearest_atoms_Å": ["La 0.00 0.00 -1.54", "P 0.00 0.00 1.54", "O 1.23 0.00 0.64", "O -1.23 0.00 0.64", "O 0.00 1.18 2.52", "O 0.00 -1.18 2.52", "O 2.30 -0.01 -1.86", "O -0.01 -2.28 -1.15", "O 0.01 2.28 -1.15", "O -2.30 0.01 -1.86", "O 0.00 1.29 -3.61", "O 0.00 -1.29 -3.61", "Si 0.00 0.00 -4.58"]}, "Bader_charges_and_volumes_in_HSE06": "P +3.90 e and 2.6 Å³; La +2.27 e and 15.6 Å³", "elastic_dipole_eV": {"HSE06": [23.1, 22.6, 18.6, 0.0, 0.0, 0.0], "DD-r²SCAN": [24.2, 23.9, 19.5, 0.0, 0.0, 0.0], "r²SCAN": [22.8, 22.4, 18.4, 0.0, 0.0, 0.0], "HSEsol": [23.2, 22.9, 18.5, 0.0, 0.0, 0.0]}, "relaxation_volume_Å3": {"HSE06": 15.8, "DD-r²SCAN": 15.5, "r²SCAN": 15.6, "HSEsol": 15.0}, "slopes_of_the_formation_energy": {"meV_per_%_of_biaxial_strain": {"(0 0 1)": {"HSE06": -339, "DD-r²SCAN": -357, "r²SCAN": -334, "HSEsol": -345}}, "meV_per_%_of_strain_under_uniaxial_stress": {"[1 0 0]": {"HSE06": -165, "DD-r²SCAN": -172, "r²SCAN": -161, "HSEsol": -165}, "[0 1 0]": {"HSE06": -159, "DD-r²SCAN": -168, "r²SCAN": -158, "HSEsol": -162}}}}, {"charge": -2, "net_spin_μB": 0, "structure_in_HSE06": {"point_group_within_0.1_Å": "1", "in_words": "One La has 8 O at 2.32 to 2.46 Å and 2 Si at 3.04 to 3.07 Å, and lies on a site of Zr, which in the perfect crystal has 8 neighbours at a mean 2.20 Å. One P lies between the sites, with 3 O at 1.56 to 1.57 Å and 1 Si at 2.30 Å. A site of Si, which in the perfect crystal has 4 neighbours at a mean 1.62 Å, is empty, with 4 O at 1.48 to 1.80 Å from its middle.", "nearest_atoms_Å": ["La -0.35 2.23 -0.83", "P 0.69 -1.19 0.17", "O -0.21 -0.09 -0.47", "O 0.89 -1.10 1.72", "O -0.16 -2.39 -0.36", "O -1.63 -1.04 1.91", "Si 2.78 -1.08 -0.78", "O -2.63 2.27 -1.21", "O -0.33 4.53 -0.46", "O 1.96 2.19 -1.22", "O 0.96 2.24 1.25", "O -1.63 2.27 1.25", "O -0.33 3.54 -2.92", "O -0.35 0.97 -2.94", "Si -0.33 2.26 2.21", "Si -0.33 2.27 -3.90"]}, "Bader_charges_and_volumes_in_HSE06": "La +2.26 e and 15.6 Å³; P +2.38 e and 7.0 Å³", "elastic_dipole_eV": {"HSE06": [30.1, 29.9, 41.1, 0.4, 0.6, -1.8], "DD-r²SCAN": [31.0, 31.1, 42.6, 0.4, 0.9, -1.9], "r²SCAN": [29.4, 29.4, 40.7, 0.3, 0.7, -1.8], "HSEsol": [29.9, 30.2, 40.3, 0.3, 0.8, -1.8]}, "relaxation_volume_Å3": {"HSE06": 23.1, "DD-r²SCAN": 22.5, "r²SCAN": 22.8, "HSEsol": 21.9}, "relaxation_volume_with_the_Fermi_level_at_the_conduction_band_Å3": {"HSE06": 14.3, "DD-r²SCAN": 13.9, "r²SCAN": 14.0, "HSEsol": 13.8}, "slopes_of_the_formation_energy": {"meV_per_%_of_biaxial_strain": {"(0 0 1)": {"HSE06": -339, "DD-r²SCAN": -352, "r²SCAN": -327, "HSEsol": -346}}, "meV_per_%_of_strain_under_uniaxial_stress": {"[1 0 0]": {"HSE06": -163, "DD-r²SCAN": -167, "r²SCAN": -156, "HSEsol": -162}, "[0 1 0]": {"HSE06": -161, "DD-r²SCAN": -168, "r²SCAN": -156, "HSEsol": -165}}}}], "levels": [{"transition": "(+1/0)", "above_the_valence_band_eV": {"HSE06": 0.25, "DD-r²SCAN": 0.82, "HSEsol": 0.21}, "growth_of_its_distance_from_the_valence_band_meV_per_GPa": {"HSE06": -6, "DD-r²SCAN": -7, "HSEsol": -5}, "growth_of_its_distance_from_the_conduction_band_meV_per_GPa": {"HSE06": 33, "DD-r²SCAN": 33, "HSEsol": 30}}, {"transition": "(0/-2)", "notes": ["These charges' lowest forms are different centres, on unlike sites, along unlike axes or with their parts exchanged. So this level and its shifts hold only if the defect can move from one to the other."], "above_the_valence_band_eV": {"HSE06": 5.86, "DD-r²SCAN": 6.72, "r²SCAN": 4.98, "HSEsol": 5.95}, "growth_of_its_distance_from_the_valence_band_meV_per_GPa": {"HSE06": 23, "DD-r²SCAN": 22, "r²SCAN": 23, "HSEsol": 21}, "growth_of_its_distance_from_the_conduction_band_meV_per_GPa": {"HSE06": 5, "DD-r²SCAN": 5, "r²SCAN": 5, "HSEsol": 4}}], "agreement_of_the_methods": "Each of the defect's volumes and slopes has 3 to 4 methods. Of the 18 that aren't close to zero, they agree on every sign, and their range is a median 6% of the largest size. They agree on the order of the charges' volumes.", "series_in_HSE06": {"hydrostatic_pressure": {"volume_change_%": [-1.5, 0.0, 1.5], "pressure_GPa": [3.49, 0.0, -3.21], "band_gap_eV": [6.585, 6.493, 6.4], "charge_+1": {"change_in_formation_energy_meV": [350, 0, -346], "the_same_at_the_conduction_band_meV": [442, 0, -439], "mean_distance_from_P_to_its_4_nearest_O_Å": [1.526, 1.53, 1.533], "mean_distance_from_La_to_its_8_nearest_O_Å": [2.393, 2.406, 2.421]}, "charge_0": {"change_in_formation_energy_meV": [333, 0, -327], "mean_distance_from_P_to_its_4_nearest_O_Å": [1.526, 1.53, 1.533], "mean_distance_from_La_to_its_8_nearest_O_Å": [2.381, 2.394, 2.408]}, "charge_-2": {"change_in_formation_energy_meV": [481, 0, -484], "mean_distance_from_La_to_its_8_nearest_O_Å": [2.381, 2.394, 2.407], "mean_distance_from_P_to_its_3_nearest_O_Å": [1.557, 1.561, 1.565]}, "(+1/0)_above_the_valence_band_eV": [0.228, 0.245, 0.264], "(0/-2)_between_different_centres_above_the_valence_band_eV": [5.937, 5.863, 5.784]}, "biaxial_strain_on_(0 0 1)": {"strain_%": [-2.0, -1.0, 0.0, 1.0, 2.0], "stress_GPa": [-8.5, -4.03, 0.0, 3.61, 6.8], "volume_change_per_unit_strain": 1.37, "band_gap_eV": [6.677, 6.583, 6.493, 6.401, 6.307], "rise_of_the_valence_top_beyond_its_mean_slope_meV": [0, 2, 0, 2, 7], "charge_+1": {"change_in_formation_energy_meV": [646, 320, 0, -302, -586], "the_same_at_the_conduction_band_meV": [830, 410, 0, -394, -772], "mean_distance_from_P_to_its_4_nearest_O_Å": [1.525, 1.528, 1.53, 1.532, 1.533], "mean_distance_from_La_to_its_8_nearest_O_Å": [2.388, 2.397, 2.406, 2.416, 2.426]}, "charge_0": {"change_in_formation_energy_meV": [705, 346, 0, -331, -645], "mean_distance_from_P_to_its_4_nearest_O_Å": [1.525, 1.527, 1.53, 1.532, 1.533], "mean_distance_from_La_to_its_8_nearest_O_Å": [2.377, 2.385, 2.394, 2.404, 2.413]}, "charge_-2": {"change_in_formation_energy_meV": [704, 341, 0, -336, -659], "mean_distance_from_La_to_its_8_nearest_O_Å": [2.376, 2.385, 2.394, 2.403, 2.413], "mean_distance_from_P_to_its_3_nearest_O_Å": [1.554, 1.558, 1.561, 1.564, 1.567]}, "(+1/0)_above_the_valence_band_eV": [0.304, 0.27, 0.245, 0.217, 0.186], "(0/-2)_between_different_centres_above_the_valence_band_eV": [5.863, 5.861, 5.863, 5.861, 5.856]}, "uniaxial_stress_along_[1 0 0]_unless_another_is_named": {"strain_%": [-1.0, 0.0, 1.0], "stress_GPa": [-3.79, 0.0, 3.49], "volume_change_per_unit_strain": 0.65, "band_gap_eV": [6.536, 6.493, 6.449], "charge_+1": {"direction": ["[0 1 0]", null, "[1 0 0]"], "change_in_formation_energy_meV": [134, 0, -166], "the_same_at_the_conduction_band_meV": [176, 0, -210], "mean_distance_from_P_to_its_4_nearest_O_Å": [1.529, 1.53, 1.531], "mean_distance_from_La_to_its_8_nearest_O_Å": [2.402, 2.406, 2.411]}, "charge_0": {"direction": ["[0 1 0]", null, "[1 0 0]"], "change_in_formation_energy_meV": [163, 0, -163], "mean_distance_from_P_to_its_4_nearest_O_Å": [1.529, 1.53, 1.531], "mean_distance_from_La_to_its_8_nearest_O_Å": [2.39, 2.394, 2.399]}, "charge_-2": {"direction": ["[0 1 0]", null, "[1 0 0]"], "change_in_formation_energy_meV": [165, 0, -166], "mean_distance_from_La_to_its_8_nearest_O_Å": [2.39, 2.394, 2.398], "mean_distance_from_P_to_its_3_nearest_O_Å": [1.559, 1.561, 1.562]}, "(+1/0)_above_the_valence_band_eV": [0.275, 0.245, 0.248], "(0/-2)_between_different_centres_above_the_valence_band_eV": [5.864, 5.863, 5.861]}}, "run_times": ["HSE06 relaxation and search for lower states of the perfect supercell, in the DFT code (180 atoms): 40 s on one H100.", "HSE06 relaxation and search for lower states, in the DFT code, 3 runs (180 atoms): 39 to 50 s each on one H100.", "HSE06 relaxations and searches for lower states under strain of the perfect supercell, in the DFT code, 4 runs (180 atoms): 57 to 122 s each on one H200.", "HSE06 relaxations and searches for lower states under strain, in the DFT code, 3 runs (180 atoms): 237 to 274 s each on one H100.", "DD-r²SCAN relaxation and search for lower states of the perfect supercell, in the DFT code (180 atoms): 60 s on one H100.", "DD-r²SCAN relaxation and search for lower states, in the DFT code, 3 runs (180 atoms): 54 to 63 s each on one H100.", "r²SCAN relaxation and search for lower states of the perfect supercell, in the DFT code (180 atoms): 416 s on 8 vCPUs (AMD EPYC).", "r²SCAN relaxation and search for lower states, in the DFT code, 3 runs (180 atoms): 319 to 1,445 s each on 8 vCPUs (AMD EPYC 9755).", "HSEsol relaxation and search for lower states of the perfect supercell, in the DFT code (180 atoms): 60 s on one H100.", "HSEsol relaxation and search for lower states, in the DFT code, 3 runs (180 atoms): 56 to 57 s each on one H100."]}